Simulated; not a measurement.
{"series": "Core-level shifts of F in wurtzite GaN", "what_changes": "its site, its partner and the charge", "about": "These values are gathered from the members' own records, and the series may have further members that aren't given here. A pair of members is compared in the methods that have both. The methods disagree on it if two put it in opposite orders, each by more than any stated margin, and it's otherwise too close to tell if one is within that margin. Signs are counted likewise. A percentage is null where the mean size is within the margin. Agreement between methods doesn't show that they're right.", "quantities": [{"quantity": "its F 1s shift, against the line of F_N(+2) in the same crystal, in eV", "methods_and_checks": ["Each is a ΔSCF shift in VASP, with a whole core hole, on r²SCAN's structure in a cell of 156 sites, and is positive for a higher binding energy. A small v is a vacancy. This method missed its lab check: r²SCAN's shifts of hosts' atoms were a mean 56% off those measured for the same bonds at surfaces, at interfaces and in films, mostly too large at charged defects and too small at neutral ones, and its shifts of guests were 89% off. That of Si–H in silicon had the wrong sign, and no metal's line was checked."], "members": [{"member": "Al_Ga–F_N(+2)", "note": "The F has 1 Al at 1.88 Å and 3 Ga at 2.31 to 2.41 Å.", "r²SCAN": 0.45, "HSE06": 0.44, "PBEsol": 0.43}, {"member": "Al_Ga–F_N(0)", "note": "The F has 1 Al at 1.75 Å and 1 Ga at 2.00 Å.", "r²SCAN": -1.32, "HSE06": -1.41, "PBEsol": -1.22}, {"member": "Al_Ga–F_i(+1)", "note": "The F has 1 N at 1.54 Å and 1 Al at 1.79 Å. With the hole the lowest empty level lies only 0.17 eV in PBEsol above the highest filled one, at this k-point, and the far atoms feel only part of the charge that they do of a hole in the perfect crystal (68% in PBEsol). So some charge may have fallen towards that hole, or another final state may lie close by, and this shift is less sure.", "r²SCAN": 0.06, "HSE06": 0.19, "PBEsol": 0.09}, {"member": "Al_Ga–F_i(-1)", "note": "The F has 1 Al at 1.81 Å, 2 Ga at 2.00 to 2.01 Å and 3 N at 2.27 to 2.34 Å.", "r²SCAN": -3.05, "HSE06": -3.19, "PBEsol": -2.84}, {"member": "As_N–F_N(+2)", "note": "The F has 4 Ga at 2.14 to 2.28 Å.", "r²SCAN": -0.15, "HSE06": -0.15, "PBEsol": -0.15}, {"member": "As_N–F_N(0)", "note": "The F has 3 Ga at 1.92 to 2.46 Å.", "r²SCAN": -1.78, "HSE06": -1.86, "PBEsol": -1.67}, {"member": "As_N–F_i(-1)", "note": "The F has 3 Ga at 1.87 to 2.00 Å and 4 N at 2.27 to 2.40 Å.", "r²SCAN": -3.16, "HSE06": -3.29, "PBEsol": -2.96}, {"member": "B_Ga–F_N(+2)", "note": "The F has 3 Ga at 2.08 to 2.13 Å.", "r²SCAN": -0.26, "HSE06": -0.29, "PBEsol": -0.24}, {"member": "B_Ga–F_N(0)", "note": "The F has 1 B at 1.44 Å.", "r²SCAN": -1.49, "HSE06": -1.57, "PBEsol": -1.32}, {"member": "B_Ga–F_i(-1)", "note": "The F has 1 B at 1.37 Å.", "r²SCAN": -2.3, "HSE06": -2.4, "PBEsol": -2.12}, {"member": "Be_Ga–F_N(+1)", "note": "The F has 3 Ga at 2.10 to 2.15 Å and 1 Be at 2.60 Å.", "r²SCAN": -0.55, "HSE06": -0.59, "PBEsol": -0.53}, {"member": "Be_Ga–F_N(-1)", "note": "The F has 1 Be at 1.63 Å and 1 Ga at 1.97 Å.", "r²SCAN": -2.53, "HSE06": -2.64, "PBEsol": -2.37}, {"member": "Be_Ga–F_i(0)", "note": "The F has 1 N at 1.54 Å and 1 Be at 1.62 Å.", "r²SCAN": -0.68, "HSE06": -0.55, "PBEsol": -0.58}, {"member": "Ca_Ga–F_N(+1)", "note": "The F has 3 Ga at 2.13 to 2.23 Å and 1 Ca at 2.22 Å.", "r²SCAN": -0.15, "HSE06": -0.14, "PBEsol": -0.13}, {"member": "Ca_Ga–F_N(-1)", "note": "The F has 2 Ga at 1.88 to 2.11 Å and 1 Ca at 2.14 Å.", "r²SCAN": -2.38, "HSE06": -2.47, "PBEsol": -2.22}, {"member": "Ca_Ga–F_i(-2)", "note": "The F has 5 Ga at 1.99 to 2.59 Å, 1 Ca at 2.08 Å and 6 N at 2.33 to 2.56 Å.", "r²SCAN": -4.16, "HSE06": -4.29, "PBEsol": -3.92}, {"member": "Cd_Ga–F_N(+1)", "note": "The F has 3 Ga at 2.12 to 2.18 Å and 1 Cd at 2.39 Å.", "r²SCAN": -0.37, "HSE06": -0.38, "PBEsol": -0.37}, {"member": "Cd_Ga–F_N(-1)", "note": "The F has 2 Ga at 1.88 to 2.03 Å and 1 Cd at 2.24 Å.", "r²SCAN": -2.54, "HSE06": -2.64, "PBEsol": -2.38}, {"member": "F_N(0)", "note": "The F has 3 Ga at 1.92 to 2.26 Å.", "r²SCAN": -1.8, "HSE06": -1.89, "PBEsol": -1.68}, {"member": "F_N–F_N(+2), its first F", "note": "The F has 3 Ga at 2.03 to 2.11 Å, 1 N at 2.51 Å and 1 F at 2.53 Å.", "r²SCAN": -0.94, "HSE06": -0.99, "PBEsol": -0.86}, {"member": "F_N–F_N(+2), its second F", "note": "The F has 3 Ga at 2.05 to 2.15 Å and 1 F at 2.53 Å.", "r²SCAN": -0.28, "HSE06": -0.31, "PBEsol": -0.26}, {"member": "F_N–F_N(0), its first F", "note": "The F has 3 Ga at 1.92 to 2.35 Å and 1 F at 2.46 Å.", "r²SCAN": -1.8, "HSE06": -1.88, "PBEsol": -1.68}, {"member": "F_N–F_N(0), its second F", "note": "The F has 2 Ga at 1.91 to 2.05 Å and 1 F at 2.46 Å.", "r²SCAN": -2.27, "HSE06": -2.35, "PBEsol": -2.15}, {"member": "F_N–F_i(+1), its first F", "note": "The F has 2 Ga at 1.92 to 1.93 Å and 1 F at 2.13 Å.", "r²SCAN": -1.44, "HSE06": -1.49, "PBEsol": -1.33}, {"member": "F_N–F_i(+1), its second F", "note": "The F has 2 Ga at 1.85 to 1.91 Å and 1 F at 2.13 Å.", "r²SCAN": -1.46, "HSE06": -1.52, "PBEsol": -1.35}, {"member": "F_N–Ge_Ga(+1)", "note": "The F has 3 Ga at 2.01 to 2.05 Å and 2 N at 2.60 Å.", "r²SCAN": -1.12, "HSE06": -1.18, "PBEsol": -1.02}, {"member": "F_N–H_i(+1)", "note": "The F has 2 Ga at 1.93 to 1.94 Å.", "r²SCAN": -1.15, "HSE06": -1.19, "PBEsol": -1.07}, {"member": "F_N–In_Ga(+2)", "note": "The F has 3 Ga at 2.17 to 2.26 Å and 1 In at 2.27 Å.", "r²SCAN": 0.15, "HSE06": 0.15, "PBEsol": 0.13}, {"member": "F_N–In_Ga(0)", "note": "The F has 3 Ga at 1.93 to 2.27 Å and 1 N at 2.50 Å.", "r²SCAN": -1.96, "HSE06": -2.04, "PBEsol": -1.82}, {"member": "F_N–Li_Ga(0)", "note": "The F has 3 Ga at 2.11 to 2.16 Å and 1 Li at 2.23 Å.", "r²SCAN": -0.77, "HSE06": -0.8, "PBEsol": -0.75}, {"member": "F_N–Mg_Ga(+1)", "note": "The F has 1 Mg at 2.05 Å and 3 Ga at 2.19 to 2.28 Å.", "r²SCAN": -0.1, "HSE06": -0.13, "PBEsol": -0.12}, {"member": "F_N–Mg_Ga(-1)", "note": "The F has 2 Ga at 1.90 to 2.20 Å and 1 Mg at 1.91 Å.", "r²SCAN": -2.26, "HSE06": -2.37, "PBEsol": -2.12}, {"member": "F_N–O_N(+1)", "note": "The F has 3 Ga at 1.91 to 2.43 Å.", "r²SCAN": -1.28, "HSE06": -1.35, "PBEsol": -1.17}, {"member": "F_N–P_N(+2)", "note": "The F has 4 Ga at 2.17 to 2.24 Å.", "r²SCAN": -0.11, "HSE06": -0.11, "PBEsol": -0.11}, {"member": "F_N–P_N(0)", "note": "The F has 3 Ga at 1.91 to 2.46 Å.", "r²SCAN": -1.77, "HSE06": -1.85, "PBEsol": -1.66}, {"member": "F_N–S_N(+1)", "note": "The F has 3 Ga at 1.92 to 2.41 Å.", "r²SCAN": -1.38, "HSE06": -1.45, "PBEsol": -1.28}, {"member": "F_N–Sc_Ga(+2)", "note": "The F has 1 Sc at 2.09 Å and 3 Ga at 2.19 to 2.31 Å.", "r²SCAN": 0.49, "HSE06": 0.54, "PBEsol": 0.47}, {"member": "F_N–Sc_Ga(0)", "note": "The F has 2 Ga at 1.92 to 2.13 Å and 1 Sc at 2.05 Å.", "r²SCAN": -1.67, "HSE06": -1.72, "PBEsol": -1.54}, {"member": "F_N–Sn_Ga(+1)", "note": "The F has 3 Ga at 2.01 to 2.08 Å and 2 N at 2.56 Å.", "r²SCAN": -1.33, "HSE06": -1.39, "PBEsol": -1.21}, {"member": "F_N–Zn_Ga(+1)", "note": "The F has 3 Ga at 2.12 to 2.18 Å and 1 Zn at 2.43 Å.", "r²SCAN": -0.48, "HSE06": -0.49, "PBEsol": -0.47}, {"member": "F_N–Zn_Ga(-1)", "note": "The F has 2 Ga at 1.89 to 2.14 Å and 1 Zn at 2.08 Å.", "r²SCAN": -2.67, "HSE06": -2.78, "PBEsol": -2.51}, {"member": "F_N–v_Ga(-1)", "note": "The F has 3 Ga at 2.06 to 2.09 Å.", "r²SCAN": -1.18, "HSE06": -1.21, "PBEsol": -1.15}, {"member": "F_i(+1)", "note": "The F has 1 N at 1.52 Å and 1 Ga at 1.92 Å. With the hole the lowest empty level lies only 0.19 eV in PBEsol above the highest filled one, at this k-point, and the far atoms feel only part of the charge that they do of a hole in the perfect crystal (72% in PBEsol). So some charge may have fallen towards that hole, or another final state may lie close by, and this shift is less sure.", "r²SCAN": -0.23, "HSE06": -0.12, "PBEsol": -0.16}, {"member": "F_i(-1)", "note": "The F has 6 Ga at 1.98 to 2.56 Å and 6 N at 2.31 to 2.43 Å.", "r²SCAN": -3.53, "HSE06": -3.66, "PBEsol": -3.31}, {"member": "F_i–F_i(-2)", "note": "The F has 5 Ga at 1.91 to 2.45 Å, 4 N at 2.42 to 2.46 Å and 1 F at 2.46 Å.", "r²SCAN": -3.83, "HSE06": -3.95, "PBEsol": -3.64}, {"member": "F_i–H_i(0)", "note": "The F has 3 Ga at 1.94 to 2.15 Å and 5 N at 2.31 to 2.43 Å.", "r²SCAN": -3.0, "HSE06": -3.09, "PBEsol": -2.8}, {"member": "Ge_Ga–F_i(0)", "note": "The F has 1 Ge at 1.95 Å, 2 Ga at 1.99 Å and 6 N at 2.28 to 2.42 Å.", "r²SCAN": -2.75, "HSE06": -2.87, "PBEsol": -2.55}, {"member": "In_Ga–F_i(-1)", "note": "The F has 5 Ga at 2.00 to 2.59 Å, 6 N at 2.32 to 2.46 Å and 1 In at 2.48 Å.", "r²SCAN": -3.46, "HSE06": -3.6, "PBEsol": -3.27}, {"member": "Li_Ga–F_i(-1)", "note": "The F has 1 N at 1.49 Å and 1 Li at 1.75 Å.", "r²SCAN": -1.64, "HSE06": -1.54, "PBEsol": -1.52}, {"member": "Mg_Ga–F_i(-2)", "note": "The F has 1 Mg at 1.88 Å, 2 Ga at 1.99 Å and 6 N at 2.34 to 2.45 Å.", "r²SCAN": -4.04, "HSE06": -4.19, "PBEsol": -3.81}, {"member": "Mg_Ga–F_i(0)", "note": "The F has 1 N at 1.51 Å and 1 Mg at 1.86 Å.", "r²SCAN": -0.68, "HSE06": -0.58, "PBEsol": -0.6}, {"member": "O_N–F_i(0)", "note": "The F has 5 Ga at 1.89 to 2.42 Å, 1 O at 2.22 Å and 4 N at 2.38 to 2.45 Å.", "r²SCAN": -2.86, "HSE06": -2.96, "PBEsol": -2.68}, {"member": "P_N–F_i(+1)", "note": "The F has 1 P at 1.68 Å and 1 Ga at 1.94 Å.", "r²SCAN": -0.1, "HSE06": -0.15, "PBEsol": -0.03}, {"member": "P_N–F_i(+3)", "note": "The F has 3 Ga at 1.93 to 2.21 Å and 1 P at 2.44 Å.", "r²SCAN": -0.57, "HSE06": -0.59, "PBEsol": -0.47}, {"member": "P_N–F_i(-1)", "note": "The F has 3 Ga at 1.95 to 2.13 Å, 5 N at 2.34 to 2.47 Å and 1 P at 2.37 Å.", "r²SCAN": -3.76, "HSE06": -3.89, "PBEsol": -3.52}, {"member": "S_N–F_i(0)", "note": "The F has 3 Ga at 1.98 to 2.07 Å, 1 S at 2.34 Å and 5 N at 2.35 to 2.45 Å.", "r²SCAN": -3.23, "HSE06": -3.35, "PBEsol": -3.01}, {"member": "Sc_Ga–F_i(-1)", "note": "The F has 1 Sc at 1.97 Å, 2 Ga at 2.01 Å and 6 N at 2.32 to 2.47 Å.", "r²SCAN": -3.35, "HSE06": -3.44, "PBEsol": -3.13}, {"member": "Si_Ga–F_i(0)", "note": "The F has 1 Si at 1.79 Å, 2 Ga at 2.02 Å and 5 N at 2.21 to 2.34 Å.", "r²SCAN": -2.25, "HSE06": -2.37, "PBEsol": -2.05}, {"member": "Sn_Ga–F_i(0)", "note": "The F has 5 Ga at 2.00 to 2.60 Å, 1 Sn at 2.04 Å and 6 N at 2.30 to 2.48 Å.", "r²SCAN": -2.68, "HSE06": -2.8, "PBEsol": -2.5}, {"member": "Zn_Ga–F_i(0)", "note": "The F has 1 N at 1.53 Å and 1 Zn at 1.94 Å.", "r²SCAN": -0.92, "HSE06": -0.83, "PBEsol": -0.83}, {"member": "v_Ga–F_i(-2)", "note": "The F has 1 N at 1.47 Å. With the hole the lowest empty level lies only 0.17 eV in PBEsol above the highest filled one, at this k-point. So some charge may have fallen towards that hole, or another final state may lie close by, and this shift is less sure.", "r²SCAN": -2.83, "HSE06": -2.71, "PBEsol": -2.67}], "agreement": {"margin": 0.1, "all methods": {"on_each_member's_sign": {"agree": 58, "disagree": 0, "too_close_to_tell": 3}, "on_each_pair's_order": {"agree": 1729, "disagree": 1, "too_close_to_tell": 100}}, "HSE06 against r²SCAN": {"on_each_member's_sign": {"agree": 58, "disagree": 0, "too_close_to_tell": 3}, "on_each_pair's_order": {"agree": 1738, "disagree": 0, "too_close_to_tell": 92}, "mean_difference": -0.0503, "mean_absolute_difference_as_percent_of_the_mean_size": 4.6, "mean_absolute_difference_in_changes_between_members_as_percent_of_their_mean_size": 5.5}, "PBEsol against r²SCAN": {"on_each_member's_sign": {"agree": 58, "disagree": 0, "too_close_to_tell": 3}, "on_each_pair's_order": {"agree": 1750, "disagree": 0, "too_close_to_tell": 80}, "mean_difference": 0.113, "mean_absolute_difference_as_percent_of_the_mean_size": 6.8, "mean_absolute_difference_in_changes_between_members_as_percent_of_their_mean_size": 6.1}}}]}